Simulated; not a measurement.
{"property": "ideal tensile strength", "host": "Mo", "host_structure": "bcc", "load": "tension along [1 0 0]", "guest": "La on 1 of 16 Mo sites", "cell": "Mo15La", "series": ["The ideal strength of bcc Mo in tension along [1 0 0], with a guest on 1 of 16 Mo sites", "The ideal strength of bcc Mo in tension along [1 0 0], by its share of La on Mo sites"], "definition": "The crystal is stretched along [1 0 0], which is z, with its atoms and the other five stresses relaxed. The x axis is along [0 1 0]. The guests form an ordered, neutral superlattice, whether or not so much would dissolve. Its planes of guests can set the peak, so a random solution's strength may be quite different. The ideal strength is the first peak of the true stress against the engineering strain, along a path that keeps the cell's periodicity and the symmetry that the load leaves. It is an upper bound for a crystal with no defects, and real ones usually fail far below it.", "method": "r²SCAN, PBEsol and RPBE each relaxed the crystal and followed its own path, in VASP 6.6.1 (a patched build), in a cell of 16 atoms with 432 k-points and Methfessel–Paxton smearing of 0.2 eV. All values are from plane waves to 600 eV and the PAW datasets Mo_sv_GW and La_GW. Stresses were corrected for the basis's Pulay stress. An optimiser of ours relaxed whatever the load's symmetry leaves free, until what was left should change the stress by about 1% or 0.02 GPa, though a point, even the peak, can be some 6% high where the crystal is about to give way. The highest point was then nudged, within that symmetry, and relaxed again more tightly. A fall of under 2% or 0.12 GPa isn't counted as a peak. The peak is the highest calculated point, so its strain can be off by half a step, and its stress can be about 2% low. The runs had no spin, and at the highest stress a start from parallel moments found no lower state. With no load, the cell was also relaxed from a shake, which found nothing over 0.015 eV lower. The pure host's path, on its own usual k-mesh, was tested near its highest stress, and further back if it was unstable there. The test took the phonons by finite displacements (Phonopy), at the 32 wavevectors of a supercell of 32 atoms with 216 k-points, and long waves in every direction from the elastic constants under that stress. It misses instabilities at other wavevectors, and any that has healed by that strain. Wavevectors are in the conventional cell's reciprocal vectors. There is no spin–orbit coupling, zero-point motion or temperature.", "known_errors": "Values of this sort haven't been checked against measurements. In a sample of cases, a finer k-mesh with less smearing moved most peaks by under 1%, but several metals' by up to 7%. Where a curve pauses, the mesh can also decide whether that pause counts as the first peak, and so change the value severalfold. Single points in a second code, our DFT code, on the same structures gave most peak stresses within 2%, and all over 1 GPa within 6%. A metal's first slope is less certain than its peak. In tests of a metal with a guest, the finer mesh moved changes from the pure host of under 20% by up to 2 percentage points, so a smaller change means little.", "peak_stress_GPa": {"r2SCAN": 24.0, "PBEsol": 23.4, "RPBE": 20.1}, "agreement": "The methods span 3.9 GPa, or 17% of their mean size.", "strain_at_the_peak_percent": {"r2SCAN": 10.5, "PBEsol": 10.0, "RPBE": 10.0}, "how_the_path_ends": {"r2SCAN, PBEsol and RPBE": "The stress passes through a smooth peak."}, "earlier_instability": "Whether a distortion that the path forbids sets in earlier wasn't tested. In r²SCAN, in the pure host, no tested phonon or long wave is clearly unstable at a strain of 12.5%, where the stress is 100% of its highest.", "pure_host_peak_stress_on_the_same_k_points_GPa": {"r2SCAN": 31.6, "PBEsol": 30.1, "RPBE": 27.4}, "change_from_the_pure_host_percent": {"r2SCAN": -24.0, "PBEsol": -22.4, "RPBE": -26.6}, "agreement_on_the_change": "The methods agree on the sign. They span 4.2 percentage points, or 17% of their mean size.", "unstrained_crystal": {"space_group": "Pm-3m (221)", "conventional_cell_to_which_the_indices_refer_as_a_mean_over_the_supercell": {"r2SCAN": {"a_ang": 3.186}, "PBEsol": {"a_ang": 3.162}, "RPBE": {"a_ang": 3.213}}, "volume_that_the_guest_adds_good_to_about_1_r2SCAN_ang3": 8.3, "structure_r2SCAN": {"cell_ang": [[0.0, 6.371, 0.0], [6.371, 0.0, 0.0], [0.0, 0.0, -6.371]], "atoms_ang": ["Mo 1.616 4.755 -4.755", "Mo 4.755 1.616 -4.755", "Mo 0.000 0.000 -3.186", "Mo 1.616 1.616 -1.616", "Mo 3.186 0.000 0.000", "Mo 0.000 3.186 0.000", "Mo 1.616 1.616 -4.755", "Mo 3.186 3.186 -3.186", "Mo 4.755 1.616 -1.616", "Mo 1.616 4.755 -1.616", "Mo 3.186 3.186 0.000", "Mo 4.755 4.755 -4.755", "Mo 0.000 3.186 -3.186", "Mo 3.186 0.000 -3.186", "Mo 4.755 4.755 -1.616", "La 0.000 0.000 0.000"]}}, "path_r2SCAN": {"columns": ["strain_percent", "stress_GPa", "energy_meV_per_atom", "volume_change_percent", "strain_along_x_percent", "strain_along_y_percent", "the_Mo–Mo_bond_that_stretches_most_ang"], "rows": ["0.0 | 0.01 | 0.0 | 0.0 | 0.0 | 0.0 | 3.232", "1.0 | 3.52 | 1.8 | 0.5 | -0.2 | -0.2 | 3.268", "2.5 | 8.48 | 10.8 | 1.3 | -0.6 | -0.6 | 3.324", "5.0 | 15.7 | 41.1 | 2.7 | -1.1 | -1.1 | 3.422", "7.5 | 21.1 | 86.5 | 3.9 | -1.7 | -1.7 | 3.532", "8.8 | 22.9 | 113.3 | 4.5 | -2.0 | -2.0 | 3.597", "10.0 | 23.9 | 141.7 | 5.0 | -2.3 | -2.3 | 3.668", "10.5 | 24.0 | 154.4 | 5.2 | -2.5 | -2.5 | 3.704", "11.2 | 23.8 | 170.5 | 5.4 | -2.7 | -2.7 | 3.752", "11.9 | 23.6 | 184.5 | 5.5 | -2.9 | -2.9 | 3.791", "12.5 | 23.0 | 198.4 | 5.6 | -3.1 | -3.1 | 3.838"]}, "path_PBEsol_strain_percent_and_stress_GPa": "0.0 -0.01; 1.0 3.57; 2.5 8.57; 5.0 15.8; 7.5 21.1; 8.8 22.6; 10.0 23.4; 11.2 23.1; 12.5 22.2", "path_RPBE_strain_percent_and_stress_GPa": "0.0 0.0; 1.0 3.16; 2.5 7.55; 5.0 13.8; 7.5 18.4; 8.8 19.6; 10.0 20.1; 11.2 19.8; 12.5 19.2", "at_the_highest_stress_r2SCAN": {"space_group": "P4/mmm (123)", "stresses_xx_yy_zz_yz_xz_xy_GPa_tension_positive": [-0.02, -0.02, 24.0, 0.0, 0.0, 0.0], "bonds_in_the_cell_with_their_lengths_unstrained_and_here_ang": ["4 Mo–Mo: 3.23 to 3.70", "2 Mo–La: 3.19 to 3.52", "6 Mo–Mo: 3.19 to 3.52", "4 Mo–Mo: 3.14 to 3.34", "8 Mo–La: 2.80 to 2.91", "16 Mo–Mo: 2.77 to 2.87", "8 Mo–Mo: 2.75 to 2.84", "4 more sets", "12 Mo–Mo: 3.19 to 3.11", "4 Mo–La: 3.19 to 3.11", "8 Mo–Mo: 3.14 to 3.05"], "structure": {"cell_ang": [[0.0, 6.214, 0.0], [6.214, 0.0, 0.0], [0.0, 0.0, -7.043]], "atoms_ang": ["Mo 1.583 4.631 -5.191", "Mo 4.631 1.583 -5.191", "Mo 0.000 0.000 -3.522", "Mo 1.583 1.583 -1.852", "Mo 3.107 0.000 0.000", "Mo 0.000 3.107 0.000", "Mo 1.583 1.583 -5.191", "Mo 3.107 3.107 -3.522", "Mo 4.631 1.583 -1.852", "Mo 1.583 4.631 -1.852", "Mo 3.107 3.107 0.000", "Mo 4.631 4.631 -5.191", "Mo 0.000 3.107 -3.522", "Mo 3.107 0.000 -3.522", "Mo 4.631 4.631 -1.852", "La 0.000 0.000 0.000"]}}, "run_times": ["r²SCAN relaxation of the crystal, in VASP, 2 runs (1 atoms): 29 to 178 s each on 16 vCPUs (AMD EPYC).", "r²SCAN relaxations of the crystal with its guest, in VASP (16 atoms): 5,958 s on 32 vCPUs (AMD EPYC).", "r²SCAN relaxations along the path, in VASP, 5 runs (16 atoms): 1,241 to 3,848 s each on 32 vCPUs (AMD EPYC).", "r²SCAN relaxations along the path, in VASP, 2 runs (1 atoms): 404 to 839 s each on 16 vCPUs (AMD EPYC).", "r²SCAN phonons and stiffness of the unstrained crystal, in VASP (32 atoms): 2,504 s on 32 vCPUs (Intel Xeon).", "r²SCAN phonons and stiffness of the strained crystal, in VASP (32 atoms): 2,670 s on 32 vCPUs (Intel Xeon).", "r²SCAN single point at the peak, and a trial of moments, in VASP (16 atoms): 1,189 s on 32 vCPUs (AMD EPYC).", "PBEsol relaxation of the crystal, in VASP (16 atoms): 560 s on 32 vCPUs (AMD EPYC).", "PBEsol relaxations along the path, in VASP, 3 runs (16 atoms): 1,231 to 1,570 s each on 32 vCPUs (AMD EPYC, Intel Xeon).", "PBEsol relaxation of the crystal, in VASP (1 atoms): 20 s on 16 vCPUs (AMD EPYC).", "PBEsol relaxations along the path, in VASP (1 atoms): 135 s on 16 vCPUs (AMD EPYC).", "RPBE relaxation of the crystal, in VASP (16 atoms): 465 s on 32 vCPUs (AMD EPYC).", "RPBE relaxations along the path, in VASP, 5 runs (16 atoms): 830 to 1,420 s each on 32 vCPUs (AMD EPYC).", "RPBE relaxation of the crystal, in VASP (1 atoms): 20 s on 16 vCPUs (AMD EPYC).", "RPBE relaxations along the path, in VASP (1 atoms): 184 s on 16 vCPUs (AMD EPYC)."]}